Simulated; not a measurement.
{"title": "On GaN(0001), with three F for every four top Ga atoms, one Ga atom takes 3 HCOO in exchange for the surface's halide", "sort": "ligand exchange", "series": [{"series": "On fluorides and fluorinated surfaces, a metal atom takes 3 HCOO in exchange for the surface's halide", "what_changes": "the surface", "here": "GaN(0001), with three F for every four top Ga atoms"}, {"series": "On GaN(0001), with three F for every four top Ga atoms, one Ga atom takes 3 of an anionic ligand in exchange for the surface's halide", "what_changes": "the ligand", "here": "HCOO"}, {"series": "On GaN(0001), with three F for every four top Ga atoms, one Ga atom takes one HCOO after another", "what_changes": "their number", "here": 3}, {"series": "On fluorides and fluorinated surfaces, a metal atom takes as many HCOO as its valence", "what_changes": "the surface", "here": "GaN(0001), with three F for every four top Ga atoms"}], "method": "The structures were to be converged with r²SCAN+rVV10 on a slab, in the DFT code, after any search for them with a learned potential.", "no_result": "In 144 relaxations, from the site as it was prepared, the potential found no minimum for the Ga atom with 3 HCOO on it, or for a state on the way to it. Most often a ligand was no longer bonded to the reacting atom.", "run_times": ["r²SCAN+rVV10 relaxation, with the learned potential PET-MAD choosing the steps (152 atoms): 86 s on 16 vCPUs (Intel Xeon).", "r²SCAN+rVV10 single point, with a search for lower electronic states (152 atoms): 97 s on 16 vCPUs (AMD EPYC).", "search for low forms with the learned potential PET-MAD and D3(BJ), 3 runs (152 to 155 atoms): 1,132 to 3,338 s each on 16 vCPUs (Intel Xeon).", "rev-vdW-DF2 single point, with a search for lower electronic states (152 atoms): 170 s on 16 vCPUs (Intel Xeon).", "RPBE single point, with a search for lower electronic states (152 atoms): 164 s on 16 vCPUs (Intel Xeon).", "HSE06-D3(BJ) single point, with a search for lower electronic states (152 atoms): 371 s on 16 vCPUs (AMD EPYC).", "ωB97M-V single point, with a search for lower electronic states (152 atoms): 1,435 s on 16 vCPUs (Intel Xeon).", "search for a molecule's low forms with the learned potential OrbMol-v2, 2 runs (2 to 5 atoms): 11 to 16 s each on 8 vCPUs (AMD EPYC).", "r²SCAN+rVV10 relaxation of a molecule in the DFT code, with the learned potential OrbMol-v2 choosing the steps, 2 runs (2 to 5 atoms): 12 to 16 s each on 16 vCPUs (AMD EPYC).", "r²SCAN+rVV10 single point of a molecule in the DFT code, with a search for lower electronic states, 2 runs (2 to 5 atoms): 32 to 40 s each on 8 vCPUs (AMD EPYC).", "rev-vdW-DF2 single point of a molecule in the DFT code, with a search for lower electronic states, 2 runs (2 to 5 atoms): 18 to 21 s each on 8 vCPUs (AMD EPYC).", "RPBE single point of a molecule in the DFT code, with a search for lower electronic states, 2 runs (2 to 5 atoms): 9 to 13 s each on 8 vCPUs (AMD EPYC).", "HSE06-D3(BJ) single point of a molecule in the DFT code, with a search for lower electronic states, 2 runs (2 to 5 atoms): 19 to 28 s each on 8 vCPUs (AMD EPYC).", "ωB97M-V single point of a molecule in the DFT code, with a search for lower electronic states, 2 runs (2 to 5 atoms): 66 to 72 s each on 8 vCPUs (AMD EPYC)."]}